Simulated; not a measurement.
{"film": "amorphous Ga₂O₃", "defect": "two H in an oxygen vacancy", "series": "Pairs of H in oxygen vacancies in amorphous Ga₂O₃, from site to site", "method": "Plane-wave PAW DFT in our DFT code, at the one k-point (¼, ¼, ¼) and at the film's own fixed lattice. r²SCAN found the structures, with the middle of a smooth cutoff at 330 eV in the searches and then at 540 eV. HSE06, DD-PBE0 and HISS are single points at those structures, at 510 eV. DD-PBE0 has 1/ε∞ = 0.307 of exact exchange, by the film's calculated ε∞, and HISS is a double range-separated hybrid. An even number of electrons was relaxed without spin, and then tested for a lower magnetic state in r²SCAN, but in the hybrids only at saddles with a narrow gap. \"HSE06, relaxed\" is no single point, but has each structure converged again in HSE06. At each charge DFT relaxed starting structures about the site, and for a full shell that stayed there a learned potential proposed more. The lowest form at the site was taken, which needn't be the lowest in the cell. Where hops were searched, it then settled, step by step, into any lower minimum that it reaches with its electrons kept, either over less than 0.2 eV or, if that minimum is no hop away, by a way no higher than its lowest hop. Values are for the settled form unless they say otherwise. At charge 0 only forms with both H on metals were searched, and others may lie lower. At +2, which was searched less widely, the pair is H₂, or one H on metal with a hydroxyl near it. A hop moves an O or H by over 1.5 Å to another site, or changes what an H is bonded to. It keeps any trapped electrons at every minimum and saddle on its way, and in r²SCAN has a barrier back of at least 0.15 eV. Its barrier is r²SCAN's highest saddle over the start, with no zero-point energy or correction for images. Where it has several, those within 0.1 eV of that one were tested too, and some lower ones, as where its prefactor is large. Its rate adds the waiting time over any of them that lengthens the wait by a quarter or more in some method. An untested one may still be the slowest. A rate is along that one way, and counts no time in any minimum but the start. A hop's end may fall further. A single hop may be undone, so these aren't the activation energies of diffusion. Climbing-image nudged elastic bands (NEBs) ran towards the likeliest neighbouring minima. A saddle was sought at each hump, and any that converged was relaxed down both sides, until saddles, or NEBs with no hump, joined the two ends, or a few rounds had run. The lowest hops found are given, with each sort of end in turn. Rates are from harmonic transition-state theory with quantum modes and no thermal expansion, times Skodje and Truhlar's tunnelling factor for a parabolic barrier. A prefactor is one saddle's rate divided by exp(−barrier/kT), so it includes the zero-point energy, which the barrier leaves out. Every method's rate has r²SCAN's prefactor, in which any other mode within 15 cm⁻¹ of zero counts as 15. The modes are the whole cell's, at the lower cutoff. Structures and charges are r²SCAN's. In, Ga and Zn count as bonded to O within 2.65, 2.35 and 2.5 Å, and to H within 2.45, 2.2 and 2.25. A bond to O is broken or made if it passes that by 0.15 Å on both sides. Coordinates are in Å from the O, the vacant site, the H or the middle of two H.", "film's_making": "The film is modelled by 8 cubic, periodic and stoichiometric cells of 180 atoms, with no surface and no hydrogen of their own. A learned potential cooled each from a melt, at 10 K/ps from 1,900 to 700 K, at no pressure. r²SCAN relaxed the cells to zero pressure, though a cube keeps a shear stress of about 1 GPa, and aged them: it put a vacancy (neutral, and +2) or a proton at each O, or a hydride beside each metal atom, relaxed, undid that and relaxed again, and kept any form that was over 0.04 eV lower with no O–O or metal–metal bond. A wider search can still find lower ones. A sputtered or ALD film isn't made so, and its structure may differ.", "known_errors": "At 34 sites r²SCAN's search was repeated with twice the effort and another seed. Of their 50 lowest barriers, 37 stayed within 0.05 eV. The rest moved by a median of 24%, and three several-fold, mostly as the defect began in another form. At the full cutoff and with opposite finite differences, 12 hops' r²SCAN prefactors moved by 0.08 of a decade (root mean square; 20%), but the harmonic approximation itself wasn't tested. Converged again in cells eight times as large, in r²SCAN at the lower cutoff, 61 barriers moved by 0.10 eV (root mean square; 12% of their mean), and most where the defect rearranges the film widely. Nine more had saddles whose filled level lay over r²SCAN's conduction edge or within 0.3 eV of it, and at least four of those ionised. Even with their electrons kept at the defect, the nine fell by 25% on average (17% in HSE06 at those structures), and two by over 75%. At the same structures, 31 r²SCAN barriers differed in VASP by 0.05 eV (root mean square; 6%). Against the RPA at the same structures, 36 barriers of defects with H were on average 12% lower in r²SCAN, and 7 to 8% in HSE06 and DD-PBE0, while HISS's scattered by 12%. For 24 of bare vacancies, the root mean square difference was 5% in HSE06 and DD-PBE0, 10% in r²SCAN and 14% in HISS.", "lab_check": "We found no measured barrier or rate that is known to be this defect's, so these values are unchecked. Models of films' anneals and transistors' drift that were built on like calculations have missed their tests against measurements.", "cell": {"atoms": "Ga72 O108", "side_Å": 12.74, "film's_density_g/cm³": 5.26}, "site": "cell 3, site 104 (Ga3), an O that was chosen at random, apart from its cell's others", "charges": [{"charge": "0", "start": {"vacant_O_site_in_the_perfect_film": {"its_metals_(and_how_many_O_each_has)": "Ga at 1.81 Å (5 O), Ga at 1.87 Å (5 O), Ga at 1.92 Å (5 O)", "Bader_charge_e": -1.32, "electron's_potential_energy_over_the_mean_at_O_eV": -0.03}, "hydrogen_is": "two H on metals", "hydrogen": [{"nearest_O_Å": 2.209, "its_metals": "Ga at 1.56 Å (3 O), Ga at 1.65 Å (4 O)", "other_H_Å": 2.154, "Bader_charge_e": -0.47}, {"nearest_O_Å": 2.544, "its_metals": "Ga at 1.60 Å (4 O), Ga at 2.14 Å (5 O), Ga at 2.19 Å (4 O)", "other_H_Å": 2.154, "Bader_charge_e": -0.48}]}, "search": "31 relaxations at neighbouring places, 23 NEBs and 26 saddles", "hops": [{"hop": "from two H on metals to one H on metal and a hydroxyl", "saddles_on_the_way": 1, "H_moves_Å": [1.45, 0.14], "film's_change": {"furthest_move": "Ga by 0.96 Å", "move_over_0.5_Å": "1 Ga and 2 O", "bonds_broken": "3 Ga–O", "bonds_made": "2 Ga–O"}, "saddle": {"its_unstable_mode_moves_most": "H", "hydrogen": [{"nearest_O_Å": 1.366, "next_O_Å": 2.42, "between_those_O_Å": 3.16, "nearest_O's_metals": "Ga at 1.81 Å (4 O), Ga at 1.83 Å (4 O)", "its_metals": "Ga at 1.68 Å (3 O), Ga at 1.99 Å (4 O)", "other_H_Å": 2.73, "Bader_charge_e": -0.04}, {"nearest_O_Å": 2.513, "its_metals": "Ga at 1.60 Å (4 O), Ga at 2.06 Å (4 O)", "other_H_Å": 2.73, "Bader_charge_e": -0.48}], "atoms_within_3.5_Å_of_the_moving_H_xyz": "H 0.00 0.00 0.00; O -0.49 -1.27 -0.03; Ga -0.55 1.16 1.09; Ga 1.41 1.29 -0.54; O 2.39 -0.04 0.33; O 1.33 0.13 -2.08; H -0.08 2.16 -1.67; Ga 0.52 -2.64 0.63; Ga -1.41 -1.87 -1.47; O -0.46 0.39 2.80; O -1.98 2.08 0.38; O 0.51 2.77 0.85; Ga -0.43 1.06 -2.77; O -1.33 -0.58 -2.77; Ga 2.67 -1.14 -1.27; O 1.12 -2.00 2.28; O 1.86 -2.73 -0.72", "imaginary_wavenumber_cm⁻¹": 1008}, "end": {"hydrogen_is": "one H on metal and a hydroxyl", "hydrogen": [{"nearest_O_Å": 0.974, "next_O_Å": 2.4, "between_those_O_Å": 3.18, "nearest_O's_metals": "Ga at 1.87 Å (4 O), Ga at 1.95 Å (5 O)", "other_H_Å": 3.408, "Bader_charge_e": 0.56}, {"nearest_O_Å": 2.596, "its_metals": "Ga at 1.56 Å (4 O), Ga at 2.18 Å (3 O)", "other_H_Å": 3.408, "Bader_charge_e": -0.44}], "trapped_electrons": {"of_the_highest_filled_level": "Ga with 3 O has 18% (and gains 0.64 e), Ga with 3 O has 16% (and gains 0.61 e)", "closest_of_those_metals": "Ga–Ga at 2.42 Å, against 2.89 in the perfect film"}}, "end_over_the_start_eV": {"r²SCAN": 0.12, "HSE06": 0.03, "DD-PBE0": 0.0, "HISS": 0.0, "HSE06, relaxed": 0.03}, "barrier_eV": {"r²SCAN": 0.78, "HSE06": 0.78, "DD-PBE0": 0.81, "HISS": 0.88, "HSE06, relaxed": 0.79}, "barrier's_range_across_methods": {"eV": 0.1, "percent_of_their_mean": 12}, "repeats": [{"method": "Exact exchange with RPA correlation in our DFT code, on r²SCAN's orbitals, with a screening cutoff of 200 eV and at the same k-point and structures. The program warns of so coarse a mesh, but in one InGaZnO₄ cell a 2×2×2 one moved a level and two barriers by under 0.01 eV (about 1% of a barrier).", "barrier_eV": 0.94}], "zero-point_change_eV": -0.1, "rates": {"100 °C": {"prefactor_THz": 310.0, "log10_of_the_rate_per_second": {"r²SCAN": 4.0, "HSE06": 3.9, "DD-PBE0": 3.6, "HISS": 2.6, "HSE06, relaxed": 3.9}, "range_in_decades": 1.3, "H's_rate_over_D's": 4.1}, "250 °C": {"prefactor_THz": 110.0, "log10_of_the_rate_per_second": {"r²SCAN": 6.6, "HSE06": 6.5, "DD-PBE0": 6.3, "HISS": 5.6, "HSE06, relaxed": 6.5}, "range_in_decades": 1.0, "H's_rate_over_D's": 2.5}, "400 °C": {"prefactor_THz": 73.0, "log10_of_the_rate_per_second": {"r²SCAN": 8.0, "HSE06": 8.0, "DD-PBE0": 7.8, "HISS": 7.3, "HSE06, relaxed": 8.0}, "range_in_decades": 0.7, "H's_rate_over_D's": 2.0}}}, {"hop": "H moves among the metals", "saddles_on_the_way": 2, "H_moves_Å": [3.54, 0.38], "film's_change": {"furthest_move": "O by 0.86 Å", "move_over_0.5_Å": "3 O and 2 Ga", "bonds_broken": "1 Ga–O", "bonds_made": "1 Ga–O"}, "saddle": {"its_unstable_mode_moves_most": "H", "hydrogen": [{"nearest_O_Å": 2.228, "its_metals": "Ga at 1.58 Å (4 O)", "other_H_Å": 2.624, "Bader_charge_e": -0.4}, {"nearest_O_Å": 2.46, "its_metals": "Ga at 1.59 Å (4 O)", "other_H_Å": 2.624, "Bader_charge_e": -0.47}], "atoms_within_3.5_Å_of_the_moving_H_xyz": "H 0.00 0.00 0.00; Ga 0.81 0.31 1.32; O 1.46 -1.56 0.63; Ga 0.41 -2.09 -0.77; O -0.27 1.94 1.20; O -1.95 0.21 -1.43; O 0.42 -0.99 -2.25; Ga 1.26 0.69 -2.20; H 1.56 1.80 -1.10; O -1.12 -2.83 -0.07; Ga -2.12 1.71 1.38; O -1.69 0.16 2.66; O 2.31 1.78 1.25; Ga -1.72 2.16 -1.78; O -0.36 1.47 -2.95; Ga 0.60 3.29 0.21; Ga -1.30 -0.63 -3.04; O 1.19 -0.15 3.15; O 3.04 -0.18 -1.49", "imaginary_wavenumber_cm⁻¹": 224}, "end": {"hydrogen_is": "two H on metals", "hydrogen": [{"nearest_O_Å": 2.466, "its_metals": "Ga at 1.55 Å (3 O)", "other_H_Å": 4.698, "Bader_charge_e": -0.38}, {"nearest_O_Å": 2.372, "its_metals": "Ga at 1.61 Å (4 O), Ga at 2.02 Å (5 O), Ga at 2.09 Å (4 O)", "other_H_Å": 4.698, "Bader_charge_e": -0.49}]}, "end_over_the_start_eV": {"r²SCAN": -0.35, "HSE06": -0.38, "DD-PBE0": -0.43, "HISS": -0.5, "HSE06, relaxed": -0.38}, "barrier_eV": {"r²SCAN": 0.94, "HSE06": 1.0, "DD-PBE0": 1.03, "HISS": 1.1, "HSE06, relaxed": 0.99}, "barrier's_range_across_methods": {"eV": 0.16, "percent_of_their_mean": 16}, "zero-point_change_eV": -0.1, "rates": {"100 °C": {"prefactor_THz": 440.0, "log10_of_the_rate_per_second": {"r²SCAN": 1.9, "HSE06": 1.2, "DD-PBE0": 0.7, "HISS": -0.2, "HSE06, relaxed": 1.2}, "range_in_decades": 2.1, "H's_rate_over_D's": 1.9}, "250 °C": {"prefactor_THz": 260.0, "log10_of_the_rate_per_second": {"r²SCAN": 5.3, "HSE06": 4.8, "DD-PBE0": 4.5, "HISS": 3.8, "HSE06, relaxed": 4.9}, "range_in_decades": 1.5, "H's_rate_over_D's": 1.6}, "400 °C": {"prefactor_THz": 210.0, "log10_of_the_rate_per_second": {"r²SCAN": 7.2, "HSE06": 6.9, "DD-PBE0": 6.6, "HISS": 6.1, "HSE06, relaxed": 6.9}, "range_in_decades": 1.2, "H's_rate_over_D's": 1.5}}}, {"hop": "from two H on metals to H₂", "saddles_on_the_way": 2, "H_moves_Å": [3.19, 1.95], "film's_change": {"furthest_move": "O by 0.48 Å", "bonds_made": "1 Ga–O"}, "saddle": {"its_unstable_mode_moves_most": "H", "hydrogen": [{"nearest_O_Å": 2.418, "its_metals": "Ga at 1.76 Å (3 O), Ga at 2.04 Å (4 O)", "other_H_Å": 0.991, "Bader_charge_e": -0.1}, {"nearest_O_Å": 2.282, "its_metals": "Ga at 1.91 Å (4 O), Ga at 2.03 Å (4 O)", "other_H_Å": 0.991, "Bader_charge_e": -0.34}], "atoms_within_3.5_Å_of_the_moving_H_xyz": "H 0.00 0.00 0.00; H 0.92 0.35 -0.10; Ga -1.11 -1.20 -0.65; Ga 1.30 -0.94 1.26; O -0.05 2.20 0.99; Ga -1.59 1.08 1.48; O 0.92 -2.25 -0.03; O -0.50 1.23 -2.16; O 0.11 -0.18 2.61; Ga -0.05 2.52 -0.90; O -0.02 -1.34 -2.37; Ga 2.79 0.82 -0.74; O 2.92 -0.15 0.89; O -2.69 -0.57 -1.58; O -2.78 1.55 0.13; O 2.45 -0.40 -2.13; O 1.85 2.42 -1.25; Ga 0.93 0.28 -3.17; O -2.48 -0.49 2.30", "imaginary_wavenumber_cm⁻¹": 657}, "end": {"hydrogen_is": "H₂", "hydrogen": [{"nearest_O_Å": 2.256, "other_H_Å": 0.741, "Bader_charge_e": -0.06}, {"nearest_O_Å": 2.028, "its_metals": "Ga at 2.10 Å (4 O)", "other_H_Å": 0.741, "Bader_charge_e": 0.0}], "trapped_electrons": {"of_the_highest_filled_level": "Ga with 4 O has 25% (and gains 0.85 e), Ga with 4 O has 10% (and gains 0.32 e)", "closest_of_those_metals": "Ga–Ga at 2.65 Å, against 2.93 in the perfect film"}}, "end_over_the_start_eV": {"r²SCAN": 1.14, "HSE06": 1.16, "DD-PBE0": 1.24, "HISS": 1.41, "HSE06, relaxed": 1.16}, "barrier_eV": {"r²SCAN": 1.63, "HSE06": 1.74, "DD-PBE0": 1.85, "HISS": 2.03, "HSE06, relaxed": 1.74}, "barrier's_range_across_methods": {"eV": 0.4, "percent_of_their_mean": 22}, "zero-point_change_eV": -0.14, "rates": {"100 °C": {"prefactor_THz": 3300.0, "log10_of_the_rate_per_second": {"r²SCAN": -6.5, "HSE06": -7.9, "DD-PBE0": -9.4, "HISS": -11.9, "HSE06, relaxed": -8.0}, "range_in_decades": 5.4, "H's_rate_over_D's": 3.0}, "250 °C": {"prefactor_THz": 1200.0, "log10_of_the_rate_per_second": {"r²SCAN": -0.6, "HSE06": -1.7, "DD-PBE0": -2.7, "HISS": -4.5, "HSE06, relaxed": -1.7}, "range_in_decades": 3.9, "H's_rate_over_D's": 2.2}, "400 °C": {"prefactor_THz": 730.0, "log10_of_the_rate_per_second": {"r²SCAN": 2.7, "HSE06": 1.9, "DD-PBE0": 1.0, "HISS": -0.3, "HSE06, relaxed": 1.9}, "range_in_decades": 3.0, "H's_rate_over_D's": 1.8}}}]}], "note_on_the_runs": "A run of rough relaxations has up to four, with the time of all and the steps of the longest.", "run_times": ["rough r²SCAN relaxations of a search, in our DFT code, 8 runs (181 atoms): 325 to 675 s each on 8 vCPUs (AMD EPYC).", "rough r²SCAN bands, with their saddles and descents, in our DFT code, 23 runs (181 atoms): 206 to 2,593 s each on 8 vCPUs (AMD EPYC).", "r²SCAN saddle search and single point, in our DFT code, 3 runs (181 atoms): 325 to 459 s each on 8 vCPUs (AMD EPYC, Intel Xeon).", "single points in HSE06, DD-PBE0, HISS, with the search for lower states, in our DFT code, 6 runs (181 atoms): 37 to 63 s each on one H200.", "HSE06 saddle search and single point, in our DFT code, 3 runs (181 atoms): 24 to 34 s each on one H200.", "r²SCAN relaxation and single point, in our DFT code, 3 runs (181 atoms): 193 to 252 s each on 8 vCPUs (AMD EPYC).", "HSE06 relaxation and single point, in our DFT code, 3 runs (181 atoms): 21 to 29 s each on one H200.", "the whole cell's rough r²SCAN force constants, by finite differences, in our DFT code, 4 runs (181 atoms): 185 to 207 s each on one H200.", "single point with r²SCAN, then the RPA, in our DFT code, 2 runs (181 atoms): 80 to 84 s each on one H200."]}